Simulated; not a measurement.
{"series": "The size of an interstitial Co in crystals with a gap, at the charge +3", "what_changes": "the host", "about": "These values are gathered from the members' own records, and the series may have further members that aren't given here. A pair of members is compared in the methods that have both. The methods disagree on it if two put it in opposite orders, each by more than any stated margin, and it's otherwise too close to tell if one is within that margin. Signs are counted likewise. A percentage is null where the mean size is within the margin. Agreement between methods doesn't show that they're right.", "quantities": [{"quantity": "the relaxation volume with the Fermi level tied to the conduction band's edge, in Å³", "methods_and_checks": ["Plane-wave PAW DFT, from supercells' stresses, with each method on its own lattice. Against measurements, and as a share of their mean size, HSE06 missed the volumes of 12 dopants in Si, Ge, GaAs and diamond by 20% on average, the pressure shifts of 16 levels in Si, Ge, GaAs and InP by 19%, and the traceless dipoles of 6 defects in Si and diamond by 26%, with every clear sign right. Most of those levels' shifts are largely the band's own. No other host was checked, and so no oxide or nitride."], "members": [{"member": "monoclinic HfO2", "HSE06": 7.7, "DD-r²SCAN": 9.9, "r²SCAN": 9.2}, {"member": "α-Al2O3", "HSE06": 37.2, "DD-r²SCAN": 36.2, "r²SCAN": 36.8}], "agreement": {"margin": 0.7, "all methods": {"on_each_member's_sign": {"agree": 2, "disagree": 0}, "on_each_pair's_order": {"agree": 1, "disagree": 0}}, "DD-r²SCAN against HSE06": {"on_each_member's_sign": {"agree": 2, "disagree": 0}, "on_each_pair's_order": {"agree": 1, "disagree": 0}, "mean_difference": 0.6, "mean_absolute_difference_as_percent_of_the_mean_size": 7.1, "mean_absolute_difference_in_changes_between_members_as_percent_of_their_mean_size": 10.8}, "r²SCAN against HSE06": {"on_each_member's_sign": {"agree": 2, "disagree": 0}, "on_each_pair's_order": {"agree": 1, "disagree": 0}, "mean_difference": 0.55, "mean_absolute_difference_as_percent_of_the_mean_size": 4.2, "mean_absolute_difference_in_changes_between_members_as_percent_of_their_mean_size": 6.4}}}]}